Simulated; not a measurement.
{"material": "P-4m2 AlGaAs₂(001) [zincblende (100)] on P4₂/nmc HfO₂(001)", "family": "junctions of semiconductors and insulators", "design": {"substrate": "HfO2 P4_2/nmc", "film": "AlGaAs2", "fit": 1}, "method": "One abrupt interface between two stoichiometric slabs in vacuum, at 0 K, with the film strained to the substrate. Indices are on the axes of each space group's standard setting. Each crystal was relaxed beforehand in r²SCAN+rVV10 in VASP. The learned potential PET-MAD ranked its faces and endings, and with D3 chose the arrangement, and but for magnetic metals and some other magnets set the film's thinning and inner displacements and each slab's far face, which DFT holds as they are. r²SCAN+rVV10 in our DFT code (PAW, 480 eV, dipole correction) relaxed up to 6 Å on each side of the interface, and the same atoms of each slab alone, for up to three pairs of endings. The values are those of the pair with the highest work of separation less the cost of its two cuts, which is the potential's less what the bare slabs gain in DFT. Band edges are those of the unstrained bulk crystals in HSE06, plus any spin–orbit shift from r²SCAN in VASP, lined up by the atoms' potentials in each slab's middle, and followed to the interface along any field there.", "check_against_measurements": {"summary": "The valence offsets were compared with published measurements on 103 pairs, whatever face was measured, and the conduction offsets on 40, many of them derived from measured gaps. They were 0.91 and 0.93 eV off (root mean square). Half of the valence offsets were within 0.38 eV, but 19 missed by over 1 eV, and the worst by 3.9 eV. Sorted afterwards, those with a face that is said to be made neutral by a partly filled plane, or with a warning of a field, did no better than predicting no change, and those with a gap of over 6 eV were about 1.2 eV off. The work and the dipole are unchecked. About a fifth of the library was added after this comparison: most of its magnets, ordered alloys and semimetals, every crystal of over 24 atoms, and those with Pr, Nd or a noble gas.", "properties": {"valence offset": {"bar": "missed, with a mean error in a change of 0.92 eV, against a bar of 0.35 and 1.76 for predicting no change", "least_change_taken_as_resolved": "0.95 eV"}, "conduction offset": {"bar": "missed, with a mean error in a change of 0.70 eV, against a bar of 0.35 and 1.42 for predicting no change", "least_change_taken_as_resolved": "0.95 eV"}}}, "warnings": ["Under this face, AlGaAs₂'s ordered cell has planes with unlike shares of Ga and Al, where a random alloy's are alike. So its bare levels and the values belong to this ordering and ending, and needn't be the alloy's.", "AlGaAs₂ is a small ordered cell, which stands for a crystal whose mixed atoms are usually disordered. Its gap and band edges may differ from a random one's by a few tenths of an eV.", "Nothing tests how far the two crystals would react in time, or whether this interface could be grown. Other faces, endings or oxygen contents can give very different values."], "caution": "Some of these results are doubtful; see the notes after them.", "substrate": {"formula": "HfO2", "space_group": "P4_2/nmc", "lattice_lengths_A": [3.564, 3.564, 5.152], "face": "(001)", "cells_in_the_ending": 1, "outer_planes_before_relaxing": "O, Hf at 1.0 Å, O at 2.1 Å, O at 2.6 Å", "on_the_relaxed_bare_face": "each element's outermost atom lies at a depth of 0.0 Å for O and 0.9 Å for Hf", "hse06_gap_eV": 6.3, "r2scan_rvv10_gap_without_spin_orbit_coupling_eV": 5.16, "spin_orbit_coupling_included": true, "bare_ionisation_energy_eV": 9.08, "bare_electron_affinity_eV": 2.77}, "film": {"formula": "AlGaAs2", "space_group": "P-4m2", "lattice_lengths_A": [3.996, 3.996, 5.672], "face": "(001)", "cells_in_the_ending": 2, "outer_planes_before_relaxing": "Ga, As₂ at 1.4 Å, Al₂ at 2.8 Å", "on_the_relaxed_bare_face": "each element's outermost atom lies at a depth of 0.0 Å for Ga, 0.1 Å for As and 1.6 Å for Al", "note": "The lattice lengths are the unstrained crystal's, and the bare levels the strained film's.", "hse06_gap_eV": 1.75, "r2scan_rvv10_gap_without_spin_orbit_coupling_eV": 1.46, "spin_orbit_coupling_included": true, "bare_ionisation_energy_eV": 5.19, "bare_electron_affinity_eV": 3.44}, "fit": "4 cells of AlGaAs₂(001) on 5 of HfO₂(001), with [100] along [120], in 63.5 Å² and 169 atoms; the film is strained by −0.3% and −0.3% in the plane and +0.2% along its normal", "values": {"valence_offset_eV": 4.45, "conduction_offset_eV": -0.1, "work_of_separation_J_per_m2": 0.5, "shortest_distance_across_A": 1.97, "interface_dipole_eV": 0.57, "alignment": "between types I and II, as the two conduction edges are nearly level"}, "standard_errors": {}, "definitions": {"valence_offset_eV": "The film's valence edge less the substrate's.", "conduction_offset_eV": "The film's conduction edge less the substrate's.", "work_of_separation_J_per_m2": "The energy to part the interface into two relaxed slabs, with the film still strained.", "shortest_distance_across_A": "The shortest distance between an atom of the substrate and one of the film.", "interface_dipole_eV": "How far joining raises the film's levels against the substrate's, from where a common vacuum level puts them."}, "search": ["the learned potential PET-MAD, with D3's dispersion, relaxed 32 placings, and has a work of separation of 0.54 J/m² for this one", "HfO₂ ends, before relaxing and in one cell of its face, in O, Hf at 1.0 Å, O at 2.1 Å, O at 2.6 Å", "AlGaAs₂(001) is made neutral by a partly filled outer plane, and ends, before relaxing and in 2 cells of its face, in Ga, As₂ at 1.4 Å, Al₂ at 2.8 Å", "AlGaAs₂'s indices are on its ordered cell's axes, and its (001) is the (100) face of its parent zincblende"], "other_endings": [], "bonding": "shortest distance across 1.97 Å (Ga–O, the film's atom first); contacts within 1.17 times their covalent radii and 0.7 Å of both atoms' shortest: Ga–O 4.7 per nm² at 1.97–2.05 Å, As–Hf 4.7 per nm² at 3.09–3.40 Å", "structure": {"cell_A": [[3.564, 7.128, 0.0], [-7.128, 3.564, 0.0], [0.0, 0.0, 53.76]], "symbols": "O Hf O O Hf O O Hf O O Hf O O Hf O O Hf O O Hf O O Hf O O Hf O O Hf O O Hf O O Hf O O Hf O O Hf O O Hf O O Hf O O Hf O O Hf O O Hf O O Hf O O Hf O O Hf O O Hf O O Hf O O Hf O O Hf O O Hf O O Hf O O Hf O O Hf O O Hf O O Hf O O Hf O O Hf O O Hf O Ga As As Al Al As As Ga Ga As As Al Al As As Ga Ga As As Al Al As As Ga Ga As As Al Al As As Ga Ga As As Al Al As As Ga Ga As As Al Al As As Ga Ga As As Al Al As As Ga Ga As As Al Al As As Ga", "substrate_atoms": 105, "positions_from_the_learned_potential_A": [[-1.81, 3.57, 6.92], [-1.8, 5.35, 7.87], [-3.59, 5.36, 8.8], [-1.8, 3.57, 9.53], [-3.59, 3.56, 10.51], [-3.57, 5.35, 11.5], [-1.78, 3.56, 12.1], [-1.78, 5.35, 13.12], [-3.56, 5.35, 14.15], [-1.78, 3.56, 14.65], [-3.56, 3.56, 15.69], [-3.56, 5.35, 16.73], [-1.78, 3.56, 17.23], [-1.78, 5.35, 18.27], [-3.57, 5.36, 19.32], [-1.76, 3.6, 19.85], [-3.53, 3.65, 20.84], [-3.3, 5.41, 21.84], [-1.65, 3.69, 22.51], [-1.94, 5.34, 23.66], [-3.74, 5.65, 24.35], [-1.81, 7.14, 6.92], [-1.8, 8.92, 7.87], [-3.59, 8.92, 8.8], [-1.8, 7.14, 9.53], [-3.59, 7.13, 10.51], [-3.57, 8.91, 11.5], [-1.78, 7.13, 12.1], [-1.78, 8.91, 13.12], [-3.56, 8.91, 14.15], [-1.78, 7.13, 14.65], [-3.56, 7.13, 15.69], [-3.56, 8.91, 16.73], [-1.78, 7.13, 17.23], [-1.78, 8.91, 18.27], [-3.57, 8.95, 19.32], [-1.78, 7.16, 19.92], [-3.61, 7.14, 20.83], [-3.35, 8.87, 21.89], [-1.38, 7.04, 22.77], [-1.57, 8.92, 23.42], [-3.35, 8.78, 24.43], [-5.37, 3.57, 6.92], [-5.37, 5.35, 7.87], [-0.02, 1.79, 8.8], [-5.37, 3.57, 9.53], [3.54, 7.13, 10.51], [-0.0, 1.78, 11.5], [-5.34, 3.56, 12.1], [-5.35, 5.35, 13.12], [0.0, 1.78, 14.15], [-5.35, 3.56, 14.65], [0.0, 0.0, 15.69], [0.0, 1.78, 16.73], [-5.35, 3.56, 17.23], [-5.35, 5.35, 18.27], [0.01, 1.8, 19.32], [-5.33, 3.6, 19.9], [-7.09, 3.56, 20.89], [0.04, 1.82, 21.89], [-5.27, 3.65, 22.58], [-5.48, 5.41, 23.53], [-0.15, 2.1, 24.51], [1.76, 3.57, 6.92], [1.76, 5.35, 7.87], [-0.02, 5.36, 8.8], [1.76, 3.57, 9.53], [-0.02, 3.56, 10.51], [-0.0, 5.35, 11.5], [-5.34, 7.13, 12.1], [1.78, 5.35, 13.12], [-0.0, 5.35, 14.15], [1.78, 3.56, 14.65], [0.0, 3.56, 15.69], [-0.0, 5.35, 16.73], [1.78, 3.56, 17.23], [1.78, 5.35, 18.27], [-0.01, 5.41, 19.32], [1.78, 3.59, 19.82], [0.01, 3.6, 20.85], [0.38, 5.35, 21.83], [-5.21, 7.09, 22.49], [1.86, 5.3, 23.48], [0.14, 4.95, 24.49], [1.76, 7.14, 6.92], [-1.8, 1.79, 7.87], [-0.02, 8.92, 8.8], [1.76, 7.14, 9.53], [-0.02, 7.13, 10.51], [-0.0, 8.91, 11.5], [1.78, 7.13, 12.1], [-1.78, 1.78, 13.12], [-3.56, 1.78, 14.15], [1.78, 7.13, 14.65], [0.0, 7.13, 15.69], [-3.56, 1.78, 16.73], [1.78, 7.13, 17.23], [-1.78, 1.78, 18.27], [-3.56, 1.81, 19.3], [1.81, 7.17, 19.93], [0.0, 7.09, 20.87], [-3.47, 1.81, 21.83], [1.98, 7.12, 22.7], [-1.79, 1.88, 23.36], [-3.43, 2.22, 24.36], [1.06, 7.13, 46.84], [-1.48, 2.04, 46.78], [0.04, 5.09, 46.78], [-3.39, 2.68, 45.28], [-1.61, 6.24, 45.28], [1.06, 2.67, 43.84], [-2.51, 4.46, 43.84], [1.06, 7.13, 42.43], [-0.72, 3.57, 42.43], [-1.61, 1.78, 41.0], [0.17, 5.35, 41.0], [-3.4, 2.67, 39.59], [-1.61, 6.24, 39.59], [1.06, 2.67, 38.17], [-2.5, 4.46, 38.17], [1.06, 7.13, 36.74], [-0.72, 3.57, 36.74], [-1.61, 1.78, 35.32], [0.17, 5.35, 35.32], [-3.4, 2.67, 33.9], [-1.61, 6.24, 33.9], [1.06, 2.67, 32.48], [-2.5, 4.46, 32.48], [1.07, 7.16, 31.03], [-0.75, 3.56, 31.06], [-1.65, 1.82, 29.6], [0.11, 5.37, 29.69], [-3.4, 2.6, 28.0], [-1.66, 6.15, 28.17], [-5.48, 6.11, 26.98], [-2.33, 4.35, 26.6], [-0.16, 3.59, 25.92], [-4.29, 5.35, 46.84], [-3.26, 7.39, 46.78], [-5.31, 3.31, 46.78], [1.95, 4.46, 45.28], [0.17, 0.89, 45.28], [-0.72, 8.02, 43.84], [2.84, 6.24, 43.84], [-4.29, 5.35, 42.43], [-2.5, 8.91, 42.43], [-3.4, 7.13, 41.0], [-5.18, 3.57, 41.0], [1.95, 4.46, 39.59], [0.17, 0.89, 39.59], [-0.72, 8.02, 38.17], [2.84, 6.24, 38.17], [-4.29, 5.35, 36.74], [-2.5, 8.91, 36.74], [-3.4, 7.13, 35.32], [-5.18, 3.57, 35.32], [1.95, 4.46, 33.9], [0.17, 0.89, 33.9], [-0.72, 8.02, 32.48], [2.84, 6.24, 32.48], [-4.29, 5.33, 31.02], [-2.47, 8.92, 31.04], [-3.36, 7.13, 29.68], [-5.13, 3.53, 29.56], [1.95, 4.53, 28.36], [0.19, 0.96, 28.23], [-0.84, 7.87, 26.64], [2.29, 6.55, 26.92], [-2.98, 8.85, 26.34]], "relaxed_positions_A": [[-1.81, 3.57, 6.92], [-1.8, 5.35, 7.87], [-3.59, 5.36, 8.8], [-1.8, 3.57, 9.53], [-3.59, 3.56, 10.51], [-3.57, 5.35, 11.5], [-1.78, 3.56, 12.1], [-1.78, 5.35, 13.12], [-3.56, 5.35, 14.15], [-1.78, 3.56, 14.65], [-3.56, 3.56, 15.69], [-3.56, 5.35, 16.73], [-1.78, 3.56, 17.23], [-1.78, 5.35, 18.27], [-3.57, 5.34, 19.28], [-1.76, 3.57, 19.84], [-3.52, 3.68, 20.86], [-3.32, 5.43, 21.8], [-1.67, 3.72, 22.48], [-1.88, 5.36, 23.67], [-3.68, 5.71, 24.3], [-1.81, 7.14, 6.92], [-1.8, 8.92, 7.87], [-3.59, 8.92, 8.8], [-1.8, 7.14, 9.53], [-3.59, 7.13, 10.51], [-3.57, 8.91, 11.5], [-1.78, 7.13, 12.1], [-1.78, 8.91, 13.12], [-3.56, 8.91, 14.15], [-1.78, 7.13, 14.65], [-3.56, 7.13, 15.69], [-3.56, 8.91, 16.73], [-1.78, 7.13, 17.23], [-1.78, 8.91, 18.27], [-3.57, 8.91, 19.29], [-1.79, 7.12, 19.9], [-3.61, 7.17, 20.84], [-3.34, 8.9, 21.85], [-1.38, 7.06, 22.72], [-1.57, 8.93, 23.42], [-3.35, 8.76, 24.38], [-5.37, 3.57, 6.92], [-5.37, 5.35, 7.87], [-0.02, 1.79, 8.8], [-5.37, 3.57, 9.53], [3.54, 7.13, 10.51], [-0.0, 1.78, 11.5], [-5.34, 3.56, 12.1], [-5.35, 5.35, 13.12], [0.0, 1.78, 14.15], [-5.35, 3.56, 14.65], [0.0, 0.0, 15.69], [0.0, 1.78, 16.73], [-5.35, 3.56, 17.23], [-5.35, 5.35, 18.27], [0.01, 1.76, 19.29], [-5.32, 3.57, 19.89], [-7.09, 3.59, 20.91], [0.02, 1.84, 21.87], [-5.29, 3.69, 22.61], [-5.46, 5.45, 23.6], [-0.19, 2.11, 24.48], [1.76, 3.57, 6.92], [1.76, 5.35, 7.87], [-0.02, 5.36, 8.8], [1.76, 3.57, 9.53], [-0.02, 3.56, 10.51], [-0.0, 5.35, 11.5], [-5.34, 7.13, 12.1], [1.78, 5.35, 13.12], [0.0, 5.35, 14.15], [1.78, 3.56, 14.65], [0.0, 3.56, 15.69], [0.0, 5.35, 16.73], [1.78, 3.56, 17.23], [1.78, 5.35, 18.27], [-0.01, 5.38, 19.29], [1.77, 3.56, 19.82], [0.01, 3.63, 20.88], [0.36, 5.37, 21.82], [-5.24, 7.12, 22.52], [1.85, 5.34, 23.53], [0.12, 4.96, 24.47], [1.76, 7.14, 6.92], [-1.8, 1.79, 7.87], [-0.02, 8.92, 8.8], [1.76, 7.14, 9.53], [-0.02, 7.13, 10.51], [-0.0, 8.91, 11.5], [1.78, 7.13, 12.1], [-1.78, 1.78, 13.12], [-3.56, 1.78, 14.15], [1.78, 7.13, 14.65], [0.0, 7.13, 15.69], [-3.56, 1.78, 16.73], [1.78, 7.13, 17.23], [-1.78, 1.78, 18.27], [-3.56, 1.75, 19.26], [1.82, 7.13, 19.91], [0.0, 7.12, 20.86], [-3.48, 1.83, 21.8], [1.96, 7.13, 22.67], [-1.8, 1.89, 23.35], [-3.43, 2.28, 24.32], [1.06, 7.1, 46.78], [-1.48, 2.01, 46.72], [0.04, 5.05, 46.72], [-3.39, 2.64, 45.22], [-1.61, 6.21, 45.22], [1.07, 2.64, 43.78], [-2.51, 4.43, 43.78], [1.06, 7.1, 42.37], [-0.72, 3.53, 42.37], [-1.61, 1.75, 40.94], [0.17, 5.31, 40.94], [-3.39, 2.64, 39.53], [-1.61, 6.2, 39.53], [1.06, 2.64, 38.11], [-2.5, 4.42, 38.11], [1.06, 7.1, 36.68], [-0.72, 3.53, 36.68], [-1.61, 1.75, 35.26], [0.17, 5.31, 35.26], [-3.39, 2.64, 33.84], [-1.61, 6.2, 33.84], [1.06, 2.64, 32.42], [-2.5, 4.42, 32.42], [1.07, 7.11, 30.98], [-0.75, 3.52, 31.01], [-1.64, 1.78, 29.54], [0.12, 5.31, 29.62], [-3.4, 2.56, 27.97], [-1.65, 6.11, 28.13], [-5.44, 6.05, 26.83], [-2.36, 4.34, 26.55], [-0.19, 3.57, 25.93], [-4.28, 5.31, 46.78], [-3.26, 7.36, 46.72], [-5.3, 3.27, 46.72], [1.95, 4.42, 45.22], [0.17, 0.86, 45.22], [-0.72, 7.99, 43.78], [2.84, 6.21, 43.78], [-4.28, 5.31, 42.37], [-2.5, 8.88, 42.37], [-3.39, 7.1, 40.94], [-5.18, 3.53, 40.94], [1.95, 4.42, 39.53], [0.17, 0.86, 39.53], [-0.72, 7.99, 38.11], [2.84, 6.2, 38.11], [-4.28, 5.31, 36.68], [-2.5, 8.88, 36.68], [-3.39, 7.1, 35.26], [-5.18, 3.53, 35.26], [1.95, 4.42, 33.84], [0.17, 0.86, 33.84], [-0.72, 7.99, 32.42], [2.84, 6.2, 32.42], [-4.3, 5.3, 30.97], [-2.47, 8.89, 31.0], [-3.36, 7.1, 29.61], [-5.15, 3.49, 29.49], [1.95, 4.47, 28.28], [0.19, 0.93, 28.14], [-0.84, 7.82, 26.55], [2.27, 6.51, 26.79], [-2.98, 8.79, 26.31]], "largest_force_eV_per_A": 0.065}, "notes_on_the_results": {"warnings": ["AlGaAs₂'s bare levels, and so the dipole, are those of its partly filled plane, and may be far from a real surface's. So may the line-up, where the crystals hardly bond.", "Alone, the slab of AlGaAs₂ has rearranged, moving an atom of Ga by 1.2 Å, much as in the joined cell. Its bare levels are that slab's, and the work is measured against it."]}, "run_times": ["structure search with the learned potential PET-MAD and D3 (169 atoms): 418 s on 16 vCPUs (AMD EPYC).", "r²SCAN+rVV10 potentials and edges of a bulk crystal in our DFT code, 2 runs (4 to 6 atoms): 4 to 7 s each on 16 vCPUs (AMD EPYC, Intel Xeon).", "HSE06 band edges of a bulk crystal in our DFT code, 2 runs (4 to 6 atoms): 7 to 9 s each on 16 vCPUs (AMD EPYC).", "r²SCAN+rVV10 relaxation of a slab in our DFT code, 3 runs (64 to 169 atoms): 42 to 627 s each on 16 vCPUs (AMD EPYC).", "r²SCAN+rVV10 single point of a slab in our DFT code, 3 runs (64 to 169 atoms): 73 to 518 s each on 16 vCPUs (AMD EPYC)."]}